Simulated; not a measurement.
{"formula": "Hf3Ni7As4", "space_group": "C2/m", "property": "orbital make-up of the electronic states", "method": {"name": "r²SCAN, with Löwdin's projections of the states", "program": "our DFT code", "known_error": "In our tests on 61 crystals, our DFT code and VASP agreed within 0.05 eV on a centre and 1 point on a share nine times in ten, but another choice of orbitals often changes a share by 10 to 60% of itself, and typically moves a centre by 0.1 eV, or by 0.3 for an early metal's d and 0.7 for a metal's p."}, "notes": ["Our DFT code projects the states on free atoms' orbitals, made orthogonal by Löwdin's method, and our own script averages over energy, so counts and shares are approximate.", "A shell's centre is the mean energy of the middle 80% of its filled states, over all its element's atoms, and its marks are the means around their 10% and 90% points. Its count includes its share of the bonds, so a formally empty shell has one too.", "Energies are from the Fermi level, and states are counted down to −12 eV, or −17 for Hf 5d, As 4s and As 4p. A shell may have gaps between its marks, so its centre is a mean and needn't be a level. Weight in a distant band can pull a mark far out, and the centre too.", "Densities of states are of both spins, and are converged to about 5%, except beside narrow peaks and in dips. Those at the Fermi level are averaged over about 0.1 eV, so beside a steep edge they take in its tail.", "The rest of the states lies in shells that aren't named, such as most elements' outer s, or in no orbital, as between the atoms. Most metals' empty p shells aren't projected on, so their neighbours' counts and shares take in part of that weight.", "These states are calculated without spin–orbit coupling, which would split Hf 5d."], "values": {"filled_shells": {"Hf 5d": {"electrons_per_atom": 3.2, "centre_eV": -3.37, "lower_mark_eV": -8.6, "upper_mark_eV": -0.7}, "Ni 3d": {"electrons_per_atom": 8.9, "centre_eV": -2.29, "lower_mark_eV": -4.1, "upper_mark_eV": -0.9}, "As 4s": {"electrons_per_atom": 1.5, "centre_eV": -12.97, "lower_mark_eV": -13.8, "upper_mark_eV": -8.9}, "As 4p": {"electrons_per_atom": 3.9, "centre_eV": -5.28, "lower_mark_eV": -7.3, "upper_mark_eV": -1.9}}, "states_at_the_fermi_level_per_eV_per_atom": 0.44, "mean_states_per_eV_per_atom_in_ranges_from_the_fermi_level": {"−1.5 to 0 eV": 0.81, "−0.3 to 0 eV": 0.47, "0 to 0.3 eV": 0.46, "0 to 1.5 eV": 0.4}, "shares_at_the_fermi_level_percent": {"Ni 3d": 58, "Hf 5d": 22, "As 4p": 11, "As 4s": 1, "the rest": 8}, "states_at_the_fermi_level_per_eV_per_atom_of_its_element": {"Hf 5d": 0.44, "Ni 3d": 0.5, "As 4s": 0.023, "As 4p": 0.17}}, "structure": {"cell": {"a": 14.226, "b": 3.777, "c": 8.76, "beta": 125.44}, "sites": [["Hf", "2a", 0, 0, 0], ["Hf", "4i", 0.3241, 0, 0.3315], ["Ni", "2c", 0, 0, 0.5], ["Ni", "4i", 0.162, 0, 0.4293], ["Ni", "4i", 0.3123, 0, 0.9803], ["Ni", "4i", 0.4883, 0, 0.6969], ["As", "4i", 0.1097, 0, 0.8267], ["As", "4i", 0.3408, 0, 0.7425]], "relaxed_in": "r²SCAN", "starting_structure": "a guess, made by putting other elements into another crystal's structure, and relaxing or resizing it with learned potentials"}, "ground_state": {"method": "r²SCAN", "program": "our DFT code", "energy_above_hull_meV_per_atom": 0, "magnetic_order": "none"}, "notes_on_the_results": {"notes": ["Within 1.5 eV of the Fermi level the density of states, per eV and atom and averaged over about 0.1 eV, is highest (1.63) at the lower end of that range. Within 1.5 eV of the Fermi level it is lowest (0.21) at +0.60 eV."]}, "run_times": {"this_property": ["Our DFT code, r²SCAN single point with density of states (14 atoms, 10×10×10 k-mesh, 19×19×19 k-mesh for the density of states): 4.7 min on 16 vCPUs (AMD EPYC)."]}}